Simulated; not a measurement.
{"series": "Wet etching of In(OH)₂(H₂O)–AsH₂ by water", "what_changes": "the number of explicit waters", "about": "These values are gathered from the members' own records, and the series may have further members that aren't given here. A pair of members is compared in the methods that have both. The methods disagree on it if two put it in opposite orders, each by more than any stated margin, and it's otherwise too close to tell if one is within that margin. Signs are counted likewise. A percentage is null where the mean size is within the margin. Agreement between methods doesn't show that they're right.", "quantities": [{"quantity": "the free-energy barrier at 25 °C, in kJ/mol, as the largest rise from the separate reactants, their complex or an intermediate", "methods_and_checks": ["Each cluster is a free molecule, whose name gives the bond that breaks after a dash, or as atoms 1 and 2 of its SMILES, and one step's rate isn't a film's etch rate. The functionals' values are def2-TZVPD single points by PySCF 2.15.1, in SMD water unless another continuum is named, on B3LYP-D4's structures, which a learned potential proposed, and with B3LYP-D4's vibrations. Any CCSD(T) is Psi4 1.11's DLPNO, with MP2's correction to the basis limit and ωB97M-V's solvation. The separate reactants are the cluster alone, and the etchant with its waters, each at 1 mol/L but for water, which is pure. Every method's barrier is along the path whose top is the lowest found by ωB97M-V, though it may start from a minimum beside that path, and every method's highest free energy is on that same path, which needn't be the lowest by the other methods. These calculations missed their check against measurements. ωB97M-V's barriers are 13 kJ/mol (17%) off on average for molecules in water, and order 49 of 53 clearly different pairs rightly, but its differences are about as far off as the measured ones are large. Against films' etch rates it's 27 kJ/mol (30%) off for Si, Ge and their compounds, and 44 (54%) too low for metals' oxides. It orders only 24 of 35 clear pairs of films rightly, and wrongly makes nitride faster than silica in dilute HF, and Ge slower than Si in H₂O₂.", "A metal starts with at most four neighbours here, fewer than it has in many solids, and so may react far more easily than its film. Its levels include its uptake of water, which is taken to be fast, so they aren't like for like with a nonmetal's. It can take up only the case's own few waters, which it shares with any second metal, so it may still have too few."], "members": [{"member": "no further water molecules", "note": "Hydrolysis.", "ωB97M-V": 116.8, "PBE0-D3(BJ)": 101.9, "r²SCAN-D4": 98.5, "LC-ωPBE-D3(BJ)": 100.5, "CCSD(T)": 124.9, "ωB97M-V in C-PCM": 126.0}, {"member": "1 further water molecule", "note": "Hydrolysis. Its record lists a doubt.", "ωB97M-V": 104.8, "PBE0-D3(BJ)": 95.0, "r²SCAN-D4": 93.9, "LC-ωPBE-D3(BJ)": 87.2, "CCSD(T)": 113.8, "ωB97M-V in C-PCM": 120.6}, {"member": "2 further water molecules", "note": "Hydrolysis.", "ωB97M-V": 105.1, "PBE0-D3(BJ)": 96.7, "r²SCAN-D4": 93.4, "LC-ωPBE-D3(BJ)": 88.0, "ωB97M-V in C-PCM": 123.2}, {"member": "3 further water molecules", "note": "Hydrolysis.", "ωB97M-V": 105.3, "PBE0-D3(BJ)": 89.4, "r²SCAN-D4": 93.2, "LC-ωPBE-D3(BJ)": 85.7, "CCSD(T)": 108.1, "ωB97M-V in C-PCM": 126.1}, {"member": "4 further water molecules", "note": "Hydrolysis.", "ωB97M-V": 101.3, "PBE0-D3(BJ)": 92.8, "r²SCAN-D4": 90.6, "LC-ωPBE-D3(BJ)": 83.4, "ωB97M-V in C-PCM": 119.4}, {"member": "6 further water molecules", "note": "Hydrolysis.", "ωB97M-V": 105.0, "PBE0-D3(BJ)": 87.3, "r²SCAN-D4": 91.7, "LC-ωPBE-D3(BJ)": 84.7, "ωB97M-V in C-PCM": 131.5}], "agreement": {"margin": 4.0, "all methods": {"on_each_member's_sign": {"agree": 6, "disagree": 0}, "on_each_pair's_order": {"agree": 2, "disagree": 5, "too_close_to_tell": 8}}, "PBE0-D3(BJ) against ωB97M-V": {"on_each_member's_sign": {"agree": 6, "disagree": 0}, "on_each_pair's_order": {"agree": 5, "disagree": 0, "too_close_to_tell": 10}, "mean_difference": -12.5, "mean_absolute_difference_as_percent_of_the_mean_size": 11.8, "mean_absolute_difference_in_changes_between_members_as_percent_of_their_mean_size": 93.3}, "r²SCAN-D4 against ωB97M-V": {"on_each_member's_sign": {"agree": 6, "disagree": 0}, "on_each_pair's_order": {"agree": 5, "disagree": 0, "too_close_to_tell": 10}, "mean_difference": -12.8, "mean_absolute_difference_as_percent_of_the_mean_size": 12.1, "mean_absolute_difference_in_changes_between_members_as_percent_of_their_mean_size": 57.6}, "LC-ωPBE-D3(BJ) against ωB97M-V": {"on_each_member's_sign": {"agree": 6, "disagree": 0}, "on_each_pair's_order": {"agree": 5, "disagree": 0, "too_close_to_tell": 10}, "mean_difference": -18.1, "mean_absolute_difference_as_percent_of_the_mean_size": 17.0, "mean_absolute_difference_in_changes_between_members_as_percent_of_their_mean_size": 35.1}, "ωB97M-V in C-PCM against ωB97M-V": {"on_each_member's_sign": {"agree": 6, "disagree": 0}, "on_each_pair's_order": {"agree": 2, "disagree": 1, "too_close_to_tell": 12}, "mean_difference": 18.1, "mean_absolute_difference_as_percent_of_the_mean_size": 17.0, "mean_absolute_difference_in_changes_between_members_as_percent_of_their_mean_size": 128.3}, "CCSD(T) against ωB97M-V": {"on_each_member's_sign": {"agree": 3, "disagree": 0}, "on_each_pair's_order": {"agree": 2, "disagree": 0, "too_close_to_tell": 1}, "mean_difference": 6.63, "mean_absolute_difference_as_percent_of_the_mean_size": 6.1, "mean_absolute_difference_in_changes_between_members_as_percent_of_their_mean_size": 51.7}}}, {"quantity": "the path's highest free energy above the separate reactants at 25 °C, in kJ/mol", "methods_and_checks": ["Each cluster is a free molecule, whose name gives the bond that breaks after a dash, or as atoms 1 and 2 of its SMILES, and one step's rate isn't a film's etch rate. The functionals' values are def2-TZVPD single points by PySCF 2.15.1, in SMD water unless another continuum is named, on B3LYP-D4's structures, which a learned potential proposed, and with B3LYP-D4's vibrations. Any CCSD(T) is Psi4 1.11's DLPNO, with MP2's correction to the basis limit and ωB97M-V's solvation. The separate reactants are the cluster alone, and the etchant with its waters, each at 1 mol/L but for water, which is pure. Every method's barrier is along the path whose top is the lowest found by ωB97M-V, though it may start from a minimum beside that path, and every method's highest free energy is on that same path, which needn't be the lowest by the other methods. These calculations missed their check against measurements. ωB97M-V's barriers are 13 kJ/mol (17%) off on average for molecules in water, and order 49 of 53 clearly different pairs rightly, but its differences are about as far off as the measured ones are large. Against films' etch rates it's 27 kJ/mol (30%) off for Si, Ge and their compounds, and 44 (54%) too low for metals' oxides. It orders only 24 of 35 clear pairs of films rightly, and wrongly makes nitride faster than silica in dilute HF, and Ge slower than Si in H₂O₂.", "A metal starts with at most four neighbours here, fewer than it has in many solids, and so may react far more easily than its film. Its levels include its uptake of water, which is taken to be fast, so they aren't like for like with a nonmetal's. It can take up only the case's own few waters, which it shares with any second metal, so it may still have too few."], "members": [{"member": "no further water molecules", "ωB97M-V": 116.8, "PBE0-D3(BJ)": 101.6, "r²SCAN-D4": 96.6, "LC-ωPBE-D3(BJ)": 100.5, "CCSD(T)": 124.9, "ωB97M-V in C-PCM": 124.5}, {"member": "1 further water molecule", "ωB97M-V": 104.8, "PBE0-D3(BJ)": 87.6, "r²SCAN-D4": 83.6, "LC-ωPBE-D3(BJ)": 87.2, "CCSD(T)": 113.8, "ωB97M-V in C-PCM": 110.1}, {"member": "2 further water molecules", "ωB97M-V": 102.6, "PBE0-D3(BJ)": 83.5, "r²SCAN-D4": 78.1, "LC-ωPBE-D3(BJ)": 85.2, "ωB97M-V in C-PCM": 106.4}, {"member": "3 further water molecules", "ωB97M-V": 97.8, "PBE0-D3(BJ)": 79.6, "r²SCAN-D4": 75.3, "LC-ωPBE-D3(BJ)": 79.5, "CCSD(T)": 107.7, "ωB97M-V in C-PCM": 102.6}, {"member": "4 further water molecules", "ωB97M-V": 93.6, "PBE0-D3(BJ)": 74.5, "r²SCAN-D4": 70.1, "LC-ωPBE-D3(BJ)": 73.6, "ωB97M-V in C-PCM": 100.2}, {"member": "6 further water molecules", "ωB97M-V": 87.8, "PBE0-D3(BJ)": 65.8, "r²SCAN-D4": 62.0, "LC-ωPBE-D3(BJ)": 66.1, "ωB97M-V in C-PCM": 91.7}], "agreement": {"margin": 4.0, "all methods": {"on_each_member's_sign": {"agree": 6, "disagree": 0}, "on_each_pair's_order": {"agree": 12, "disagree": 0, "too_close_to_tell": 3}}, "PBE0-D3(BJ) against ωB97M-V": {"on_each_member's_sign": {"agree": 6, "disagree": 0}, "on_each_pair's_order": {"agree": 13, "disagree": 0, "too_close_to_tell": 2}, "mean_difference": -18.5, "mean_absolute_difference_as_percent_of_the_mean_size": 18.4, "mean_absolute_difference_in_changes_between_members_as_percent_of_their_mean_size": 22.1}, "r²SCAN-D4 against ωB97M-V": {"on_each_member's_sign": {"agree": 6, "disagree": 0}, "on_each_pair's_order": {"agree": 13, "disagree": 0, "too_close_to_tell": 2}, "mean_difference": -22.9, "mean_absolute_difference_as_percent_of_the_mean_size": 22.8, "mean_absolute_difference_in_changes_between_members_as_percent_of_their_mean_size": 21.2}, "LC-ωPBE-D3(BJ) against ωB97M-V": {"on_each_member's_sign": {"agree": 6, "disagree": 0}, "on_each_pair's_order": {"agree": 14, "disagree": 0, "too_close_to_tell": 1}, "mean_difference": -18.5, "mean_absolute_difference_as_percent_of_the_mean_size": 18.4, "mean_absolute_difference_in_changes_between_members_as_percent_of_their_mean_size": 19.4}, "ωB97M-V in C-PCM against ωB97M-V": {"on_each_member's_sign": {"agree": 6, "disagree": 0}, "on_each_pair's_order": {"agree": 12, "disagree": 0, "too_close_to_tell": 3}, "mean_difference": 5.35, "mean_absolute_difference_as_percent_of_the_mean_size": 5.3, "mean_absolute_difference_in_changes_between_members_as_percent_of_their_mean_size": 15.3}, "CCSD(T) against ωB97M-V": {"on_each_member's_sign": {"agree": 3, "disagree": 0}, "on_each_pair's_order": {"agree": 3, "disagree": 0}, "mean_difference": 9.0, "mean_absolute_difference_as_percent_of_the_mean_size": 8.5, "mean_absolute_difference_in_changes_between_members_as_percent_of_their_mean_size": 9.5}}}]}